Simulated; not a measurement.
{"film": "amorphous In–Ga–Zn oxide (In:Ga:Zn = 1:4:1)", "defect": "one H in an oxygen vacancy", "series": "Single H atoms in oxygen vacancies in amorphous In–Ga–Zn oxide (In:Ga:Zn = 1:4:1), from site to site", "method": "Plane-wave PAW DFT in our DFT code, at the one k-point (¼, ¼, ¼) and at the film's own fixed lattice. r²SCAN found the structures, with the middle of a smooth cutoff at 330 eV in the searches and then at 540 eV. HSE06, DD-PBE0 and HISS are single points at those structures, at 510 eV. DD-PBE0 has 1/ε∞ = 0.294 of exact exchange, by the film's calculated ε∞, and HISS is a double range-separated hybrid. An even number of electrons was relaxed without spin, and then tested for a lower magnetic state in r²SCAN, but in the hybrids only at saddles with a narrow gap. \"HSE06, relaxed\" is no single point, but has each structure converged again in HSE06. At each charge DFT relaxed starting structures about the site, and for a full shell that stayed there a learned potential proposed more. The lowest form at the site was taken, which needn't be the lowest in the cell. Where hops were searched, it then settled, step by step, into any lower minimum that it reaches with its electrons kept, either over less than 0.2 eV or, if that minimum is no hop away, by a way no higher than its lowest hop. Values are for the settled form unless they say otherwise. Only forms with the H on metal were searched, and a hydroxyl beside trapped electrons may lie lower. Further electrons count as the defect's if a metal within 4.2 Å of the H has a good share of them, so their trap may be a new bond beside it. Some starts at −1 moved metals or an O by 1 to 3 Å to make room for one, and how fast such a form arises is unknown. The learned potential followed up only the first round of those starts, and only where that gave a new or lower form. A hop moves an O or H by over 1.5 Å to another site, or changes what an H is bonded to. It keeps any trapped electrons at every minimum and saddle on its way, and in r²SCAN has a barrier back of at least 0.15 eV. Its barrier is r²SCAN's highest saddle over the start, with no zero-point energy or correction for images. Where it has several, those within 0.1 eV of that one were tested too, and some lower ones, as where its prefactor is large. Its rate adds the waiting time over any of them that lengthens the wait by a quarter or more in some method. An untested one may still be the slowest. A rate is along that one way, and counts no time in any minimum but the start. A hop's end may fall further. A single hop may be undone, so these aren't the activation energies of diffusion. Climbing-image nudged elastic bands (NEBs) ran towards the likeliest neighbouring minima. A saddle was sought at each hump, and any that converged was relaxed down both sides, until saddles, or NEBs with no hump, joined the two ends, or a few rounds had run. The lowest hops found are given, with each sort of end in turn. Rates are from harmonic transition-state theory with quantum modes and no thermal expansion, times Skodje and Truhlar's tunnelling factor for a parabolic barrier. A prefactor is one saddle's rate divided by exp(−barrier/kT), so it includes the zero-point energy, which the barrier leaves out. Every method's rate has r²SCAN's prefactor, in which any other mode within 15 cm⁻¹ of zero counts as 15. The modes are the whole cell's, at the lower cutoff. Structures and charges are r²SCAN's. In, Ga and Zn count as bonded to O within 2.65, 2.35 and 2.5 Å, and to H within 2.45, 2.2 and 2.25. A bond to O is broken or made if it passes that by 0.15 Å on both sides. Coordinates are in Å from the O, the vacant site, the H or the middle of two H.", "film's_making": "The film is modelled by 8 cubic, periodic and stoichiometric cells of 174 atoms, with no surface and no hydrogen of their own. A learned potential cooled each from a melt, at 10 K/ps from 1,900 to 700 K, at no pressure. r²SCAN relaxed the cells to zero pressure, though a cube keeps a shear stress of about 1 GPa, and aged them: it put a vacancy (neutral, and +2) or a proton at each O, or a hydride beside each metal atom, relaxed, undid that and relaxed again, and kept any form that was over 0.04 eV lower with no O–O or metal–metal bond. A wider search can still find lower ones. A sputtered or ALD film isn't made so, and its structure may differ.", "known_errors": "At 34 sites r²SCAN's search was repeated with twice the effort and another seed. Of their 50 lowest barriers, 37 stayed within 0.05 eV. The rest moved by a median of 24%, and three several-fold, mostly as the defect began in another form. At the full cutoff and with opposite finite differences, 12 hops' r²SCAN prefactors moved by 0.08 of a decade (root mean square; 20%), but the harmonic approximation itself wasn't tested. Converged again in cells eight times as large, in r²SCAN at the lower cutoff, 61 barriers moved by 0.10 eV (root mean square; 12% of their mean), and most where the defect rearranges the film widely. Nine more had saddles whose filled level lay over r²SCAN's conduction edge or within 0.3 eV of it, and at least four of those ionised. Even with their electrons kept at the defect, the nine fell by 25% on average (17% in HSE06 at those structures), and two by over 75%. At the same structures, 31 r²SCAN barriers differed in VASP by 0.05 eV (root mean square; 6%). Against the RPA at the same structures, 36 barriers of defects with H were on average 12% lower in r²SCAN, and 7 to 8% in HSE06 and DD-PBE0, while HISS's scattered by 12%. For 24 of bare vacancies, the root mean square difference was 5% in HSE06 and DD-PBE0, 10% in r²SCAN and 14% in HISS.", "lab_check": "We found no measured barrier or rate that is known to be this defect's, so these values are unchecked. Models of films' anneals and transistors' drift that were built on like calculations have missed their tests against measurements.", "cell": {"atoms": "In12 Ga48 Zn12 O102", "side_Å": 12.86, "film's_density_g/cm³": 5.53}, "site": "cell 5, site 85 (InGa2), an O that was chosen at random, apart from its cell's others", "charges": [{"charge": "+1", "start": {"vacant_O_site_in_the_perfect_film": {"its_metals_(and_how_many_O_each_has)": "Ga at 1.87 Å (5 O), Ga at 2.10 Å (5 O), In at 2.18 Å (6 O)", "Bader_charge_e": -1.31, "electron's_potential_energy_over_the_mean_at_O_eV": 0.67}, "hydrogen_is": "H on metal", "hydrogen": [{"nearest_O_Å": 2.778, "its_metals": "Ga at 1.60 Å (4 O)", "Bader_charge_e": -0.45}]}, "search": "36 relaxations at neighbouring places, 28 NEBs and 36 saddles", "ionising": "It can give electrons to the conduction band, as it becomes a hydroxyl. In r²SCAN the lowest such way found has its top 1.91 eV over the start. That is only an upper bound, and has no rate, since the band lies well over its true edge at this k-point.", "hops": [{"hop": "from H on metal to a hydroxyl", "saddles_on_the_way": 1, "H_moves_Å": [2.05], "film's_change": {"furthest_move": "Ga by 0.53 Å", "move_over_0.5_Å": "1 Ga", "bonds_broken": "1 In–O and 1 Ga–O"}, "saddle": {"its_unstable_mode_moves_most": "H", "hydrogen": [{"nearest_O_Å": 1.32, "next_O_Å": 2.47, "between_those_O_Å": 2.97, "nearest_O's_metals": "Ga at 1.84 Å (4 O), Ga at 1.95 Å (5 O)", "its_metals": "Ga at 1.76 Å (4 O)", "Bader_charge_e": 0.14}], "atoms_within_3.5_Å_of_the_moving_H_xyz": "H 0.00 0.00 0.00; O -0.03 1.26 0.39; Ga 0.83 -1.55 -0.10; Ga -1.44 1.16 1.57; O 2.38 -0.11 -0.66; O 1.77 -1.13 1.78; Ga 1.79 0.92 -2.08; Ga 0.86 2.97 0.12; O 0.58 -0.01 -3.04; O -1.17 0.03 2.95; In 2.71 0.86 1.53; Ga 0.59 -0.59 3.18; O 1.12 2.59 -1.85; O -3.12 1.23 0.69; O 1.14 -2.66 -1.86", "imaginary_wavenumber_cm⁻¹": 1237}, "end": {"hydrogen_is": "a hydroxyl", "hydrogen": [{"nearest_O_Å": 0.97, "next_O_Å": 2.52, "between_those_O_Å": 2.97, "nearest_O's_metals": "Ga at 1.89 Å (4 O), Ga at 2.02 Å (5 O)", "Bader_charge_e": 0.57}], "trapped_electrons": {"of_the_highest_filled_level": "Ga with 3 O has 34% (and gains 1.01 e), In with 5 O has 9% (and gains 0.20 e)", "closest_of_those_metals": "Ga–In at 3.26 Å, against 3.56 in the perfect film"}}, "end_over_the_start_eV": {"r²SCAN": 0.88, "HSE06": 0.86, "DD-PBE0": 0.9, "HISS": 1.0, "HSE06, relaxed": 0.78}, "barrier_eV": {"r²SCAN": 1.26, "HSE06": 1.29, "DD-PBE0": 1.34, "HISS": 1.44, "HSE06, relaxed": 1.29}, "barrier's_range_across_methods": {"eV": 0.18, "percent_of_their_mean": 13}, "zero-point_change_eV": -0.07, "rates": {"100 °C": {"prefactor_THz": 340.0, "log10_of_the_rate_per_second": {"r²SCAN": -2.5, "HSE06": -2.8, "DD-PBE0": -3.5, "HISS": -4.9, "HSE06, relaxed": -2.9}, "range_in_decades": 2.4, "H's_rate_over_D's": 3.4}, "250 °C": {"prefactor_THz": 130.0, "log10_of_the_rate_per_second": {"r²SCAN": 1.9, "HSE06": 1.7, "DD-PBE0": 1.2, "HISS": 0.3, "HSE06, relaxed": 1.7}, "range_in_decades": 1.7, "H's_rate_over_D's": 2.1}, "400 °C": {"prefactor_THz": 89.0, "log10_of_the_rate_per_second": {"r²SCAN": 4.5, "HSE06": 4.3, "DD-PBE0": 3.9, "HISS": 3.2, "HSE06, relaxed": 4.3}, "range_in_decades": 1.3, "H's_rate_over_D's": 1.8}}}, {"hop": "from H on metal to a hydroxyl", "saddles_on_the_way": 1, "H_moves_Å": [3.09], "film's_change": {"furthest_move": "Ga by 0.99 Å", "move_over_0.5_Å": "1 Ga", "bonds_broken": "2 Ga–O", "bonds_made": "1 Ga–O"}, "saddle": {"its_unstable_mode_moves_most": "H", "hydrogen": [{"nearest_O_Å": 1.465, "its_metals": "Ga at 1.63 Å (3 O)", "Bader_charge_e": 0.0}], "atoms_within_3.5_Å_of_the_moving_H_xyz": "H 0.00 0.00 0.00; O 0.70 -1.20 0.46; Ga 0.56 1.53 -0.03; Ga 0.79 -2.07 -1.13; Ga -0.28 -1.60 1.95; O 1.22 -0.55 -2.20; O 1.62 1.23 1.63; O -1.91 -1.86 1.17; In -3.05 -0.45 0.16; O -0.48 -0.18 3.09; O 2.19 2.14 -0.86; O 3.36 -0.25 -0.27; O 0.00 3.37 0.35", "imaginary_wavenumber_cm⁻¹": 1033}, "end": {"hydrogen_is": "a hydroxyl", "hydrogen": [{"nearest_O_Å": 0.985, "next_O_Å": 1.68, "between_those_O_Å": 2.64, "nearest_O's_metals": "Ga at 1.88 Å (5 O), Ga at 1.89 Å (4 O)", "Bader_charge_e": 0.63}], "trapped_electrons": {"of_the_highest_filled_level": "Ga with 3 O has 46% (and gains 1.13 e), In with 5 O has 4% (and gains 0.06 e)", "closest_of_those_metals": "Ga–In at 3.72 Å, against 3.56 in the perfect film"}}, "end_over_the_start_eV": {"r²SCAN": 0.95, "HSE06": 0.87, "DD-PBE0": 0.9, "HISS": 0.98, "HSE06, relaxed": 0.87}, "barrier_eV": {"r²SCAN": 1.8, "HSE06": 1.8, "DD-PBE0": 1.82, "HISS": 1.85, "HSE06, relaxed": 1.79}, "barrier's_range_across_methods": {"eV": 0.06, "percent_of_their_mean": 3}, "zero-point_change_eV": -0.02, "rates": {"100 °C": {"prefactor_THz": 67.0, "log10_of_the_rate_per_second": {"r²SCAN": -10.4, "HSE06": -10.4, "DD-PBE0": -10.8, "HISS": -11.2, "HSE06, relaxed": -10.4}, "range_in_decades": 0.8, "H's_rate_over_D's": 2.3}, "250 °C": {"prefactor_THz": 46.0, "log10_of_the_rate_per_second": {"r²SCAN": -3.6, "HSE06": -3.6, "DD-PBE0": -3.9, "HISS": -4.2, "HSE06, relaxed": -3.6}, "range_in_decades": 0.6, "H's_rate_over_D's": 1.7}, "400 °C": {"prefactor_THz": 40.0, "log10_of_the_rate_per_second": {"r²SCAN": 0.2, "HSE06": 0.2, "DD-PBE0": -0.1, "HISS": -0.3, "HSE06, relaxed": 0.2}, "range_in_decades": 0.4, "H's_rate_over_D's": 1.6}}}, {"hop": "from H on metal to a hydroxyl", "saddles_on_the_way": 1, "H_moves_Å": [2.59], "film's_change": {"furthest_move": "In by 0.71 Å", "move_over_0.5_Å": "1 In, 1 O and 1 Ga", "bonds_broken": "1 In–O and 1 Ga–O", "bonds_made": "1 In–O"}, "saddle": {"its_unstable_mode_moves_most": "H", "hydrogen": [{"nearest_O_Å": 1.321, "next_O_Å": 2.54, "between_those_O_Å": 2.85, "nearest_O's_metals": "Ga at 1.88 Å (4 O), Zn at 2.06 Å (4 O), In at 2.38 Å (5 O)", "its_metals": "Ga at 1.84 Å (3 O)", "Bader_charge_e": 0.17}], "atoms_within_3.5_Å_of_the_moving_H_xyz": "H 0.00 0.00 0.00; O 0.38 0.49 -1.16; Ga 0.70 -0.89 1.45; Ga 1.75 1.55 -0.42; O 2.32 0.44 0.92; O 1.19 -2.20 -0.45; In -0.11 -1.69 -1.96; O 0.19 1.91 2.13; O -2.31 1.91 -0.77; Zn 0.37 1.11 -3.13; O 1.05 3.21 -0.30; O -3.40 -0.58 0.24", "imaginary_wavenumber_cm⁻¹": 1350}, "end": {"hydrogen_is": "a hydroxyl", "hydrogen": [{"nearest_O_Å": 0.971, "next_O_Å": 2.45, "between_those_O_Å": 2.81, "nearest_O's_metals": "Ga at 1.97 Å (5 O), Zn at 1.99 Å (4 O), In at 2.38 Å (6 O)", "Bader_charge_e": 0.58}], "trapped_electrons": {"of_the_highest_filled_level": "Ga with 3 O has 39% (and gains 1.05 e), In with 5 O has 5% (and gains 0.10 e)", "closest_of_those_metals": "Ga–In at 3.57 Å, against 3.56 in the perfect film"}}, "end_over_the_start_eV": {"r²SCAN": 1.08, "HSE06": 1.09, "DD-PBE0": 1.17, "HISS": 1.4, "HSE06, relaxed": 1.08}, "barrier_eV": {"r²SCAN": 1.82, "HSE06": 1.85, "DD-PBE0": 1.91, "HISS": 2.06, "HSE06, relaxed": 1.85}, "barrier's_range_across_methods": {"eV": 0.24, "percent_of_their_mean": 13}, "zero-point_change_eV": -0.07, "rates": {"100 °C": {"prefactor_THz": 1100.0, "log10_of_the_rate_per_second": {"r²SCAN": -9.6, "HSE06": -10.0, "DD-PBE0": -10.8, "HISS": -12.8, "HSE06, relaxed": -9.9}, "range_in_decades": 3.2, "H's_rate_over_D's": 4.4}, "250 °C": {"prefactor_THz": 320.0, "log10_of_the_rate_per_second": {"r²SCAN": -3.0, "HSE06": -3.3, "DD-PBE0": -3.9, "HISS": -5.4, "HSE06, relaxed": -3.3}, "range_in_decades": 2.3, "H's_rate_over_D's": 2.2}, "400 °C": {"prefactor_THz": 210.0, "log10_of_the_rate_per_second": {"r²SCAN": 0.7, "HSE06": 0.5, "DD-PBE0": 0.0, "HISS": -1.1, "HSE06, relaxed": 0.5}, "range_in_decades": 1.8, "H's_rate_over_D's": 1.8}}}]}], "note_on_the_runs": "A run of rough relaxations has up to four, with the time of all and the steps of the longest.", "run_times": ["rough r²SCAN relaxations of a search, in our DFT code, 9 runs (174 atoms): 476 to 1,123 s each on 4 vCPUs (AMD EPYC, Intel Xeon).", "rough r²SCAN bands, with their saddles and descents, in our DFT code, 15 runs (174 atoms): 725 to 3,578 s each on 8 vCPUs (AMD EPYC, Intel Xeon).", "rough r²SCAN bands, with their saddles and descents, in our DFT code, 13 runs (174 atoms): 1,026 to 3,679 s each on 4 vCPUs (AMD EPYC, Intel Xeon).", "r²SCAN saddle search and single point, in our DFT code, 4 runs (174 atoms): 238 to 655 s each on 8 vCPUs (AMD EPYC, Intel Xeon).", "single points in HSE06, DD-PBE0, HISS, with the search for lower states, in our DFT code, 6 runs (174 atoms): 41 to 56 s each on one H100.", "HSE06 saddle search and single point, in our DFT code, 3 runs (174 atoms): 27 to 37 s each on one H100.", "r²SCAN relaxation and single point, in our DFT code, 3 runs (174 atoms): 253 to 409 s each on 8 vCPUs (AMD EPYC, Intel Xeon).", "HSE06 relaxation and single point, in our DFT code, 3 runs (174 atoms): 25 to 40 s each on one H100.", "the whole cell's rough r²SCAN force constants, by finite differences, in our DFT code, 4 runs (174 atoms): 196 to 206 s each on one H100."]}